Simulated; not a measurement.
{"series": "Local modes of Si on a site of Sb paired with another defect, in zinc-blende GaSb", "what_changes": "the partner, with the pair's charge", "about": "These values are gathered from the members' own records, and the series may have further members that aren't given here. A pair of members is compared in the methods that have both. The methods disagree on it if two put it in opposite orders, each by more than any stated margin, and it's otherwise too close to tell if one is within that margin. Signs are counted likewise. A percentage is null where the mean size is within the margin. Agreement between methods doesn't show that they're right.", "quantities": [{"quantity": "the harmonic wavenumber of the highest local vibrational mode of the defect's light atoms and their neighbours, in cm⁻¹", "methods_and_checks": ["Plane-wave PAW DFT in VASP, by finite displacements, in cells of 64 to 224 sites. Each method relaxes the defect itself, on one fixed lattice. A mode counts as local only outside the host's phonon bands, so a defect with none may still vibrate faster than one whose mode lies in a gap between them. Another method's value is for the mode that is highest in r²SCAN, though it may not be that method's own highest. It's r²SCAN's value times their ratio, which may be from a smaller cell or fewer k-points. A small v is a vacancy. For modes of heavier atoms, r²SCAN passed a check against 45 measured lines in semiconductors, with none in an oxide. It found no mode for one. Its harmonic values of the rest were 2.0% off on average and 9% at worst, and its changes between defects in one host were 8% off, with the right sign in 269 of the 270 that were over 3%. HSE06 was about 2% off, and PBEsol and RPBE 3 to 4% too low."], "members": [{"member": "Si_Sb–v_Sb(+2)", "note": "In r²SCAN it lies 64% above the host's phonon bands. The light atom with the largest share is Si (79%), which is nearest to Ga at 2.38 Å and Ga at 2.42 Å.", "r²SCAN": 381.0, "HSE06": 384.0, "PBEsol": 370.0, "RPBE": 379.0}, {"member": "Si_Sb–v_Sb(0)", "note": "In r²SCAN it lies 61% above the host's phonon bands. The light atom with the largest share is Si (80%), which is nearest to Ga at 2.39 Å and Ga at 2.43 Å.", "r²SCAN": 373.0, "HSE06": 377.0, "PBEsol": 361.0, "RPBE": 370.0}, {"member": "Si_Sb–Te_Sb(0)", "note": "In r²SCAN it lies 56% above the host's phonon bands. The light atom with the largest share is Si (80%), which is nearest to Ga at 2.42 Å and Ga at 2.43 Å.", "r²SCAN": 362.0, "HSE06": 366.0, "PBEsol": 352.0, "RPBE": 363.0}], "agreement": {"margin": 10.0, "all methods": {"on_each_member's_sign": {"agree": 3, "disagree": 0}, "on_each_pair's_order": {"agree": 1, "disagree": 0, "too_close_to_tell": 2}}, "HSE06 against r²SCAN": {"on_each_member's_sign": {"agree": 3, "disagree": 0}, "on_each_pair's_order": {"agree": 2, "disagree": 0, "too_close_to_tell": 1}, "mean_difference": 3.67, "mean_absolute_difference_as_percent_of_the_mean_size": 1.0, "mean_absolute_difference_in_changes_between_members_as_percent_of_their_mean_size": 5.3}, "PBEsol against r²SCAN": {"on_each_member's_sign": {"agree": 3, "disagree": 0}, "on_each_pair's_order": {"agree": 1, "disagree": 0, "too_close_to_tell": 2}, "mean_difference": -11.0, "mean_absolute_difference_as_percent_of_the_mean_size": 3.0, "mean_absolute_difference_in_changes_between_members_as_percent_of_their_mean_size": 10.5}, "RPBE against r²SCAN": {"on_each_member's_sign": {"agree": 3, "disagree": 0}, "on_each_pair's_order": {"agree": 1, "disagree": 0, "too_close_to_tell": 2}, "mean_difference": -1.33, "mean_absolute_difference_as_percent_of_the_mean_size": 0.5, "mean_absolute_difference_in_changes_between_members_as_percent_of_their_mean_size": 21.1}}}]}